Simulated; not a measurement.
{"material": "Pm-3m LaMg(100) on Fm-3m CaTe(100)", "family": "metals on semiconductors and insulators", "design": {"substrate": "CaTe", "film": "LaMg", "fit": 1}, "method": "One abrupt interface between two stoichiometric slabs in vacuum, at 0 K, with the film strained to the substrate. Indices are on the axes of each space group's standard setting. Each crystal was relaxed beforehand in r²SCAN+rVV10 in VASP. The learned potential PET-MAD ranked its faces and endings, and with D3 chose the arrangement, and but for magnetic metals and some other magnets set the film's thinning and inner displacements and each slab's far face, which DFT holds as they are. r²SCAN+rVV10 in our DFT code (PAW, 480 eV, dipole correction) relaxed up to 6 Å on each side of the interface, and the same atoms of each slab alone, for up to three pairs of endings. The values are those of the pair with the highest work of separation less the cost of its two cuts, which is the potential's less what the bare slabs gain in DFT. Band edges are those of the unstrained bulk crystals in HSE06, plus any spin–orbit shift from r²SCAN in VASP, lined up by the atoms' potentials in each slab's middle, and followed to the interface along any field there.", "check_against_measurements": {"summary": "The barriers were compared with published measurements on 249 pairs, whatever face was measured and with a pair's two barriers related by its measured gap, and were 0.45 eV off for electrons and 0.53 for holes (root mean square), with the largest misses on wide gaps. Their differences between two substrates under one metal beat predicting none, though for electrons only narrowly without the gaps of over 5 eV, but those between two metals on one substrate didn't: they were 0.44 eV off against 0.38, though 70% of those measured at 0.2 eV or more had the right sign. The works were compared with those of 62 pairs, mostly from liquid drops on ceramics or glass and then raised by 28% (the median by which the solid metals' calculated surface energies exceed their liquids' measured surface tensions), and were 0.76 J/m² too high on average, most of all on nitrides, SiC and diamond, and their differences were worse than predicting none (1.04 against 0.54 J/m²). The dipole is unchecked. Where two metals' barriers were calculated to differ by 0.65 eV or more, the measured difference was typically a third of that, so a ranking of metals is the calculation's, and may not hold in real contacts. The 25 electron barriers that were calculated at 0.6 eV or less, with 1.5 eV or more for holes, were 0.5 eV too low on average. About a fifth of the library was added after this comparison: most of its magnets, ordered alloys and semimetals, every crystal of over 24 atoms, and those with Pr, Nd or a noble gas. Eleven electron barriers with those metals, seven of them Cr's, were then 0.77 eV off, or 0.43 without Cr on BN, which was 2.2 eV too low. Three more were stopped unfinished.", "properties": {"electron barrier": {"bar": "missed, with an error in a change of substrate of 0.63 eV, against a bar of 0.40 and 1.31 for predicting no change", "least_change_taken_as_resolved": "0.65 eV"}, "hole barrier": {"bar": "missed, with an error in a change of substrate of 0.80 eV, against a bar of 0.40 and 1.71 for predicting no change", "least_change_taken_as_resolved": "0.8 eV"}}, "failed": {"a barrier's change between two metals on one substrate": "an error of 0.44 eV, against a bar of 0.40 and 0.38 for predicting no change", "work of separation": "an error in a change of 1.04 J/m², against a bar of 0.45 and 0.54 for predicting no change"}}, "known_limit": "Against measurements of liquid metals on crystals with a gap, this method's works of separation did worse than predicting no change. They are those of ideal, clean faces, and can be many times the measured ones, above all on diamond, SiC and nitrides. Our DFT code often warns that a k-mesh, which is shifted off Γ, lacks the crystal's symmetry. For 107 bulk crystals with that warning, the HSE06 gaps were within 0.1 eV of VASP's. Its effect on the slabs is untested.", "warnings": ["Nothing tests how far the two crystals would react in time, or whether this interface could be grown. Other faces, endings or oxygen contents can give very different values."], "caution": "Some of these results are doubtful; see the notes after them.", "substrate": {"formula": "CaTe", "space_group": "Fm-3m", "lattice_lengths_A": [6.36, 6.36, 6.36], "face": "(100)", "cells_in_the_ending": 1, "outer_planes_before_relaxing": "CaTe, CaTe at 3.2 Å", "on_the_relaxed_bare_face": "each element's outermost atom lies at a depth of 0.0 Å for Te and 0.2 Å for Ca", "hse06_gap_eV": 2.02, "r2scan_rvv10_gap_without_spin_orbit_coupling_eV": 1.9, "spin_orbit_coupling_included": true, "bare_ionisation_energy_eV": 4.67, "bare_electron_affinity_eV": 2.64}, "film": {"formula": "LaMg", "space_group": "Pm-3m", "lattice_lengths_A": [3.963, 3.963, 3.963], "face": "(100)", "cells_in_the_ending": 1, "outer_planes_before_relaxing": "La, Mg at 2.0 Å", "on_the_relaxed_bare_face": "each element's outermost atom lies at a depth of 0.0 Å for La and 1.8 Å for Mg", "note": "The lattice lengths are the unstrained crystal's, and the bare levels the strained film's.", "bare_work_function_eV": 2.52}, "fit": "5 cells of LaMg(100) on 4 of CaTe(100), with [02-1] along [011], in 80.9 Å² and 78 atoms; the film is strained by +1.5% and +1.5% in the plane and −2.3% along its normal", "values": {"electron_barrier_eV": 0.09, "hole_barrier_eV": 1.93, "work_of_separation_J_per_m2": 0.81, "shortest_distance_across_A": 3.2, "interface_dipole_eV": -0.21}, "standard_errors": {"electron_barrier_eV": 0.2, "hole_barrier_eV": 0.2, "interface_dipole_eV": 0.2}, "definitions": {"electron_barrier_eV": "The substrate's conduction edge less the Fermi level.", "hole_barrier_eV": "The Fermi level less the substrate's valence edge.", "work_of_separation_J_per_m2": "The energy to part the interface into two relaxed slabs, with the film still strained.", "shortest_distance_across_A": "The shortest distance between an atom of the substrate and one of the film.", "interface_dipole_eV": "How far joining raises the film's levels against the substrate's, from where a common vacuum level puts them.", "standard_errors": "Rough allowances for tied endings, a field in a slab, charge in r²SCAN's bands or a semimetal's gap on the k-mesh. They aren't statistical, and leave out the method's own error."}, "search": ["the learned potential PET-MAD, with D3's dispersion, relaxed 32 placings of 2 pairs of endings, and has a work of separation of 0.83 J/m² for this one", "CaTe ends, before relaxing and in one cell of its face, in CaTe, CaTe at 3.2 Å", "LaMg ends, before relaxing and in one cell of its face, in La, Mg at 2.0 Å"], "other_endings": ["in the same DFT with LaMg ending in Mg, La at 2.0 Å, which ranks 0.32 J/m² behind: electron barrier 0.47 eV, hole barrier 1.56 eV, dipole +0.45 eV and work of separation 0.49 J/m², with a bare work function of 3.55 eV for LaMg and Mg–Te nearest across (its joined cell's furthest atom, of Mg, moved 0.46 Å)"], "bonding": "shortest distance across 3.20 Å (La–Te, the film's atom first); contacts within 1.17 times their covalent radii and 0.7 Å of both atoms' shortest: La–Te 11.1 per nm² at 3.20–3.68 Å, La–Ca 4.9 per nm² at 3.63 Å", "structure": {"cell_A": [[8.994, 0.0, 0.0], [0.0, 8.994, 0.0], [0.0, 0.0, 43.2]], "symbols": "Ca Te Ca Te Ca Te Ca Te Ca Te Ca Te Ca Te Ca Te Ca Te Ca Te Ca Te Ca Te Ca Te Ca Te Ca Te Ca Te Ca Te Ca Te Ca Te Ca Te Ca Te Ca Te Ca Te Ca Te Mg La Mg La Mg La Mg La Mg La Mg La Mg La Mg La Mg La Mg La Mg La Mg La Mg La Mg La Mg La", "substrate_atoms": 48, "positions_from_the_learned_potential_A": [[2.25, 2.25, 7.48], [0.0, 8.99, 7.31], [0.01, 0.0, 10.52], [2.25, 2.25, 10.57], [2.25, 2.25, 13.72], [0.0, 0.0, 13.72], [0.0, 0.0, 16.9], [2.25, 2.25, 16.9], [2.25, 2.25, 20.08], [8.97, 0.02, 20.11], [8.98, 8.91, 23.19], [2.25, 2.26, 23.44], [2.25, 6.74, 7.48], [0.0, 4.5, 7.31], [0.01, 4.5, 10.52], [2.25, 6.75, 10.57], [2.25, 6.75, 13.72], [0.0, 4.5, 13.72], [0.0, 4.5, 16.9], [2.25, 6.75, 16.9], [2.25, 6.75, 19.97], [8.97, 4.48, 20.11], [0.09, 4.49, 23.2], [2.25, 6.75, 23.04], [6.75, 2.25, 7.48], [4.5, 8.99, 7.31], [4.5, 0.0, 10.52], [6.75, 2.25, 10.57], [6.75, 2.25, 13.72], [4.5, 0.0, 13.72], [4.5, 0.0, 16.9], [6.75, 2.25, 16.9], [6.75, 2.25, 20.01], [4.52, 0.02, 20.11], [4.4, 0.03, 23.2], [6.75, 2.25, 23.97], [6.75, 6.74, 7.48], [4.5, 4.5, 7.31], [4.5, 4.5, 10.52], [6.75, 6.75, 10.57], [6.75, 6.75, 13.72], [4.5, 4.5, 13.72], [4.5, 4.5, 16.9], [6.75, 6.75, 16.9], [6.74, 6.75, 20.08], [4.52, 4.48, 20.11], [4.52, 4.59, 23.19], [6.74, 6.76, 23.44], [4.94, 5.85, 35.89], [5.84, 8.55, 33.96], [4.94, 5.86, 32.03], [5.89, 8.51, 30.09], [4.78, 5.85, 28.18], [6.17, 8.58, 26.37], [6.74, 2.26, 35.89], [7.64, 4.95, 33.96], [6.74, 2.26, 32.03], [7.59, 5.02, 30.09], [6.76, 2.27, 28.41], [7.32, 4.94, 26.36], [1.34, 4.05, 35.89], [2.24, 6.75, 33.96], [1.35, 4.06, 32.03], [2.24, 6.75, 30.23], [1.31, 4.22, 28.18], [2.24, 6.73, 26.24], [3.14, 0.46, 35.89], [4.04, 3.15, 33.96], [3.14, 0.46, 32.03], [3.98, 3.12, 30.08], [3.16, 0.27, 28.17], [4.08, 2.83, 26.38], [8.54, 7.65, 35.89], [0.44, 1.36, 33.96], [8.54, 7.66, 32.03], [0.51, 1.4, 30.1], [8.71, 7.67, 28.18], [0.43, 1.68, 26.36]], "relaxed_positions_A": [[2.25, 2.25, 7.48], [0.0, 8.99, 7.31], [0.01, 0.0, 10.52], [2.25, 2.25, 10.57], [2.25, 2.25, 13.72], [0.0, 0.0, 13.72], [0.0, 0.0, 16.9], [2.25, 2.25, 16.9], [2.25, 2.25, 20.11], [8.98, 0.02, 20.07], [8.97, 8.9, 23.16], [2.25, 2.25, 23.37], [2.25, 6.74, 7.48], [0.0, 4.5, 7.31], [0.01, 4.5, 10.52], [2.25, 6.75, 10.57], [2.25, 6.75, 13.72], [0.0, 4.5, 13.72], [0.0, 4.5, 16.9], [2.25, 6.75, 16.9], [2.25, 6.75, 20.01], [8.98, 4.48, 20.07], [0.1, 4.48, 23.16], [2.25, 6.75, 23.09], [6.75, 2.25, 7.48], [4.5, 8.99, 7.31], [4.5, 0.0, 10.52], [6.75, 2.25, 10.57], [6.75, 2.25, 13.72], [4.5, 0.0, 13.72], [4.5, 0.0, 16.9], [6.75, 2.25, 16.9], [6.74, 2.25, 20.08], [4.51, 0.02, 20.07], [4.4, 0.02, 23.16], [6.74, 2.25, 23.9], [6.75, 6.74, 7.48], [4.5, 4.5, 7.31], [4.5, 4.5, 10.52], [6.75, 6.75, 10.57], [6.75, 6.75, 13.72], [4.5, 4.5, 13.72], [4.5, 4.5, 16.9], [6.75, 6.75, 16.9], [6.74, 6.75, 20.11], [4.51, 4.48, 20.07], [4.51, 4.6, 23.16], [6.74, 6.75, 23.37], [4.94, 5.84, 35.93], [5.84, 8.54, 34.0], [4.94, 5.85, 32.07], [5.85, 8.52, 30.12], [4.86, 5.83, 28.22], [6.11, 8.56, 26.33], [6.74, 2.25, 35.93], [7.64, 4.94, 34.0], [6.74, 2.25, 32.07], [7.63, 4.99, 30.12], [6.74, 2.25, 28.37], [7.37, 4.94, 26.33], [1.34, 4.05, 35.93], [2.24, 6.74, 34.0], [1.35, 4.05, 32.07], [2.25, 6.75, 30.19], [1.33, 4.13, 28.22], [2.25, 6.75, 26.29], [3.14, 0.45, 35.93], [4.04, 3.15, 34.0], [3.15, 0.46, 32.07], [4.01, 3.14, 30.12], [3.17, 0.37, 28.22], [4.06, 2.88, 26.33], [8.54, 7.64, 35.93], [0.44, 1.35, 34.0], [8.54, 7.65, 32.07], [0.48, 1.36, 30.12], [8.62, 7.67, 28.22], [0.44, 1.62, 26.33]], "largest_force_eV_per_A": 0.032}, "notes_on_the_results": {"warnings": ["The Fermi level has reached r²SCAN's own conduction band, whose carriers hold it back, so the barriers are less sure. The edges are read just behind the relaxed atoms."]}, "run_times": ["structure search with the learned potential PET-MAD and D3 (78 atoms): 98 s on 16 vCPUs (AMD EPYC).", "r²SCAN+rVV10 potentials and edges of a bulk crystal in our DFT code (2 atoms): 4 s on 16 vCPUs (AMD EPYC).", "HSE06 band edges of a bulk crystal in our DFT code (2 atoms): 4 s on 16 vCPUs (AMD EPYC).", "r²SCAN+rVV10 relaxation of a slab in our DFT code, 3 runs (48 to 78 atoms): 40 to 142 s each on 16 vCPUs (AMD EPYC).", "r²SCAN+rVV10 single point of a slab in our DFT code, 3 runs (48 to 78 atoms): 80 to 241 s each on 16 vCPUs (AMD EPYC, Intel Xeon).", "r²SCAN+rVV10 relaxation of a slab in our DFT code (30 atoms): 53 s on 16 vCPUs (AMD EPYC).", "r²SCAN+rVV10 single point of a slab in our DFT code, 2 runs (30 atoms): 75 to 105 s each on 16 vCPUs (AMD EPYC).", "r²SCAN+rVV10 relaxation of a slab in our DFT code (30 atoms): 97 s on 16 vCPUs (AMD EPYC)."]}